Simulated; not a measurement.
{"formula": "Cu4MnSi2S7", "space_group": "C2", "property": "band gap", "method": {"name": "HSE06, without phonons or spin–orbit coupling", "program": "dft", "known_error": "In our tests on 44 magnetic insulators of 3d metals, HSE06 missed the measured gap, mostly an edge of absorption, by 0.7 eV on average, and was usually too wide."}, "notes": ["Whether the gap is direct is judged in the zone of the magnetic cell, which is twice as large as the crystal's primitive cell and folds its bands.", "Excitations within a partly filled d shell can absorb light far below this gap.", "The remaining notes are on the crystal's structure and ground state.", "r²SCAN can choose the wrong magnetic order, or give one to a crystal that really has none."], "values": {"band_gap_eV": 2.7, "gap_type": "direct", "least_direct_gap_eV": 2.7}, "structure": {"cell": {"a": 11.522, "b": 5.324, "c": 8.298, "beta": 99.52}, "sites": [["Cu", "4c", 0.1403, -0.0003, 0.4359], ["Cu", "4c", 0.2091, 0.5, 0.1424], ["Mn", "2a", 0, 0.0166, 0], ["Si", "4c", 0.077, 0.5215, 0.7108], ["S", "2b", 0, 0.2788, 0.5], ["S", "4c", 0.0645, 0.7381, 0.2262], ["S", "4c", 0.1471, 0.2765, 0.9074], ["S", "4c", 0.215, 0.741, 0.6469]], "relaxed_in": "r²SCAN", "starting_structure": "a guess, made by putting other elements into another crystal's structure, and relaxing or resizing it with learned potentials"}, "ground_state": {"method": "r²SCAN", "program": "dft", "energy_above_hull_meV_per_atom": 0, "band_gap_eV": 1.61, "magnetic_order": "antiferromagnetic"}, "run_times": {"this_property": ["HSE06 single point with band energies (28 atoms, 18 k-points, bands at 8 k-points, spin-polarised): 2.2 min on 32 vCPUs (AMD EPYC)."]}}